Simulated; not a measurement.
{"formula": "Ca3P2S8", "space_group": "P-3m1", "property": "band gap", "method": {"name": "HSE06, without phonons or spin–orbit coupling, but for the values that name the coupling", "program": "dft", "known_error": "In our tests on 150 semiconductors to which it gave 1 to 4 eV, HSE06 missed the measured gap by 0.3 eV on average, and was up to about 1 eV too narrow in ionic ones."}, "values": {"band_gap_eV": 2.39, "gap_type": "indirect, but nearly direct", "valence_top_at": "Γ", "conduction_bottom_at": "A", "least_direct_gap_eV": 2.41, "least_direct_gap_at": "A", "band_gap_with_spin_orbit_eV": 2.39}, "structure": {"cell": {"a": 6.496, "c": 7.945}, "sites": [["Ca", "1a", 0, 0, 0], ["Ca", "2d", "1/3", "2/3", 0.3892], ["P", "2d", "1/3", "2/3", 0.7971], ["S", "2d", "1/3", "2/3", 0.0472], ["S", "6i", 0.1672, 0.8328, 0.6949]], "relaxed_in": "r²SCAN", "starting_structure": "a guess, made by putting other elements into another crystal's structure, and relaxing or resizing it with learned potentials"}, "ground_state": {"method": "r²SCAN", "program": "dft", "energy_above_hull_meV_per_atom": 125, "band_gap_eV": 1.75, "magnetic_order": "none"}, "notes_on_the_results": {"notes": ["Spin–orbit coupling doesn't change the gap in r²SCAN on this structure, and so is taken not to change HSE06's."]}, "run_times": {"this_property": ["HSE06 single point with band energies (13 atoms, 36 k-points, bands at 3 k-points): 18 s on 16 vCPUs (AMD EPYC).", "r²SCAN+SOC single point with band energies (13 atoms, 36 k-points, with a search for the band edges over many further k-points): 9 s on 16 vCPUs (AMD EPYC).", "Together these used 7.2 vCPU-minutes.", "Of these, the runs added for a study of the band edges with spin–orbit coupling (methods run: r²SCAN+SOC) used 2.4 vCPU-minutes.", "A calculation may also rest on runs that weren't added for it."]}}